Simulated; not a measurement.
{"series": "Adsorption of the hydrides of C, N, O and F on β-Si₃N₄(0001) with 6.0 Cl and 6.0 NH per nm²", "what_changes": "the element", "about": "These values are gathered from the members' own records, and the series may have further members that aren't given here. A pair of members is compared in the methods that have both. The methods disagree on it if two put it in opposite orders, each by more than any stated margin, and it's otherwise too close to tell if one is within that margin. Signs are counted likewise. A percentage is null where the mean size is within the margin. Agreement between methods doesn't show that they're right.", "quantities": [{"quantity": "adsorption energy, in eV", "methods_and_checks": ["Plane-wave PAW DFT, with one adsorbate in a periodic slab's cell. A learned potential proposed the poses, r²SCAN+rVV10 relaxed the best, and the other functionals took its lowest structure, which they relaxed again on metals and left as it was elsewhere, so another form may be lower in them. Each value is for the lowest structure found in which the adsorbate stays whole, counted from the clean slab and the free adsorbate, and is negative for binding. A member that reacted in every start, or in effect in its lowest structure, is missing. Reactions weren't searched for and no barrier was calculated, so a member with no remark on a lower product may be only metastable too. Members can also differ in their cell, as each one's coverage shows, and unlike surfaces in their slab's thickness and in how fully they're ended."], "members": [{"member": "CH4", "note": "0.7 per nm²; no bond to the surface; its class is unchecked against measurements", "r²SCAN+rVV10": -0.11, "rev-vdW-DF2": -0.11, "RPBE-D3": -0.13, "HSE06-D3": -0.13, "ωB97M-V": -0.12}, {"member": "NH3", "note": "0.7 per nm²; no bond to the surface; its class is unchecked against measurements", "r²SCAN+rVV10": -0.19, "rev-vdW-DF2": -0.16, "RPBE-D3": -0.16, "HSE06-D3": -0.18, "ωB97M-V": -0.19}, {"member": "H2O", "note": "0.7 per nm²; no bond to the surface; the search also met a lower product of a reaction, at -0.53 eV in r²SCAN+rVV10; its class is unchecked against measurements", "r²SCAN+rVV10": -0.18, "rev-vdW-DF2": -0.13, "RPBE-D3": -0.15, "HSE06-D3": -0.15, "ωB97M-V": -0.16}, {"member": "HF", "note": "0.7 per nm²; hydrogen-bonded; the search also met a lower product of a reaction, at -0.85 eV in r²SCAN+rVV10; its class is unchecked against measurements", "r²SCAN+rVV10": -0.19, "rev-vdW-DF2": -0.16, "RPBE-D3": -0.15, "HSE06-D3": -0.17, "ωB97M-V": -0.16}], "agreement": {"margin": 0.05, "all methods": {"on_each_member's_sign": {"agree": 4, "disagree": 0}, "on_each_pair's_order": {"agree": 0, "disagree": 0, "too_close_to_tell": 6}}, "rev-vdW-DF2 against r²SCAN+rVV10": {"on_each_member's_sign": {"agree": 4, "disagree": 0}, "on_each_pair's_order": {"agree": 0, "disagree": 0, "too_close_to_tell": 6}, "mean_difference": 0.0275, "mean_absolute_difference_as_percent_of_the_mean_size": 16.4, "mean_absolute_difference_in_changes_between_members_as_percent_of_their_mean_size": null}, "RPBE-D3 against r²SCAN+rVV10": {"on_each_member's_sign": {"agree": 4, "disagree": 0}, "on_each_pair's_order": {"agree": 0, "disagree": 0, "too_close_to_tell": 6}, "mean_difference": 0.02, "mean_absolute_difference_as_percent_of_the_mean_size": 17.9, "mean_absolute_difference_in_changes_between_members_as_percent_of_their_mean_size": null}, "HSE06-D3 against r²SCAN+rVV10": {"on_each_member's_sign": {"agree": 4, "disagree": 0}, "on_each_pair's_order": {"agree": 0, "disagree": 0, "too_close_to_tell": 6}, "mean_difference": 0.01, "mean_absolute_difference_as_percent_of_the_mean_size": 11.9, "mean_absolute_difference_in_changes_between_members_as_percent_of_their_mean_size": null}, "ωB97M-V against r²SCAN+rVV10": {"on_each_member's_sign": {"agree": 4, "disagree": 0}, "on_each_pair's_order": {"agree": 1, "disagree": 0, "too_close_to_tell": 5}, "mean_difference": 0.01, "mean_absolute_difference_as_percent_of_the_mean_size": 9.0, "mean_absolute_difference_in_changes_between_members_as_percent_of_their_mean_size": null}}}]}